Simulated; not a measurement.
{"formula": "YSn", "space_group": "Pnma", "property": "electric field gradients and quadrupole couplings", "method": {"name": "r²SCAN", "program": "dft", "known_error": "In our tests on 74 crystals, 83 quadrupole couplings of various elements lay typically 10% from the measured ones, and within 25% four times in five, though small ones can be far off."}, "notes": ["The gradients are for atoms at rest. Vzz is the tensor's principal value of largest size.", "Spin–orbit coupling is left out, which can move the gradients at and beside Sn. In our tests it moved some heavy elements' by next to nothing, and Bi's in Bi₂Se₃ by over half."], "caution": "Some of these results are doubtful; see the notes after them.", "values": {"sites": {"Y": {"Vzz_1e21_V_per_m2": 1.22, "asymmetry": 0.65}, "Sn": {"Vzz_1e21_V_per_m2": -13.9, "asymmetry": 0.15, "Vzz_axis": "at 89° to its shortest bond (to Sn)"}}}, "structure": {"cell": {"a": 8.413, "b": 4.262, "c": 6.139}, "sites": [["Y", "4c", 0.1815, 0.25, 0.1243], ["Sn", "4c", 0.0451, 0.25, 0.6564]], "relaxed_in": "r²SCAN", "starting_structure": "a guess, made by putting other elements into a known structure and scaling its cell"}, "ground_state": {"method": "r²SCAN", "program": "dft", "energy_above_hull_meV_per_atom": 13, "magnetic_order": "none"}, "notes_on_the_results": {"notes": ["By Löwdin's projections, Sn's p orbital along the axis of Vzz holds 1.16 electrons, and the two across it 0.95 each on average. These counts move charge from anions to cations, so they compare only between sites with like neighbours, and to about 0.03 electron. In our tests such counts followed large changes of a gradient, but not always those of about 10%.", "At Y, a coarser mesh of k-points may change the gradient by up to a quarter, or by 0.04 × 10²¹ V/m² where it is small.", "The remaining notes are on the crystal's structure and ground state.", "The crystal lies 13 meV per atom above another structure of this formula, one built by analogy in space group Cmcm."]}, "run_times": {"this_property": ["r²SCAN single point with electric field gradients, 2 runs (8 atoms): 13 s (864 k-points) and 15 s (1,764 k-points) on 16 vCPUs (AMD EPYC).", "r²SCAN single point (8 atoms, 400 k-points): 27 s on 4 vCPUs (AMD EPYC).", "Together these used 9.3 vCPU-minutes."]}}